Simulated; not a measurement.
{"reaction": "Ru(CH2CHCH2)2 + HI → RuH(CH2CHCH2)2I", "what": "Oxidative addition in the gas: the metal inserts into the I–H bond of HI.", "abbreviations": {"CH2CHCH2": "allyl"}, "about": "One reaction of two uncharged molecules in the gas. The first is a precursor for atomic layer or chemical vapour deposition, a fragment of one or the product of its earlier exchanges, and the other a co-reactant, etchant, by-product or radical that it may meet. Such reactions run where doses overlap, and are only analogues of those on a surface. The reaction was listed by rule, so the same pair may react faster in another way, and its molecules may never have been made. Each is taken as a monomer, though some, such as BH3 and many of Al's, dimerise. Formulas show which atoms are joined, and no multiple bonds.", "method": {"program": "PySCF 2.15.1, in Gaussian basis sets with density fitting. Elements beyond Kr have scalar-relativistic core potentials, and lighter ones no relativity.", "search": "The learned potential OrbMol-v2 searched each molecule's shapes, conformers and spins. It sought the path from random guesses with the bonds half made, and by drawing the free molecules together, and followed each saddle down on both sides. Isomers of one complex are taken to interconvert freely.", "structures": "The lowest few forms of each molecule and the lowest path's saddles were relaxed in ωB97X-D3(BJ), in def2-TZVP with def2-SVP on C and H. So were that path's intermediates, and the reactants' complex and the deepest one where the potential binds them by over 34 kJ/mol, in one whole spin. That functional also gave the harmonic vibrations (by finite differences), the dipoles, the Mayer bond orders and the Hirshfeld charges, whose free atoms are spherical, spin-restricted Hartree–Fock ones.", "energies": "Single points on those structures in def2-TZVPD, with no counterpoise correction. ωB97M-V is the main method, and each molecule has the spin that is lowest in it. Open shells are unrestricted, and so is a singlet saddle, pair's complex or molecule with a partly filled d shell, where ωB97X-D3(BJ) finds that lower. Those states were tested for stability only in that functional, from which the others start. The d⁰ molecules of Cr, Ru and Os were tested too, unless a doubt says otherwise, but are taken as open shells only where all four functionals prefer that by 8 kJ/mol or more, since exact exchange favours it. Other singlet molecules are restricted and untested. r²SCAN has no exact exchange, and usually puts barriers too low. Spin–orbit coupling is left out, but for the levels of free O, OH and halogen atoms, which are from separate first-order PBE0 runs in our DFT code.", "CCSD(T)": "On restricted Hartree–Fock orbitals with a frozen core, in def2-TZVPP, plus MP2's change on going to def2-QZVPP. It isn't extrapolated to a complete basis. Transition metals' outer s and p shells, and the d shells of Ga to Br and In to I, are correlated in these valence bases with no counterpoise correction, which overbinds their saddles and complexes (by up to 26 kJ/mol, or 39%, in a few tests in MP2).", "thermal_terms": "Ideal gases at 1 bar, of rigid rotors with unscaled harmonic vibrations, each in one conformer. The entropy of modes under about 100 cm⁻¹ is damped by Grimme's formula. All the methods share these terms.", "rates": "Transition-state theory from the free reactants over each saddle, with Eckart's tunnelling. That is in series with their meeting, as hard spheres 5 Å across, and with the products' parting, by detailed balance with such a meeting (or for a single product, with its falling apart at kT/h). They're forward rates, in the limit of high pressure, with any complex in a steady state. An error of 10 kJ/mol changes one eightfold at 300 °C. The shared entropies' error can be tenfold too, and isn't in the spread."}, "known_errors": ["Against measurements on small molecules, ωB97M-V missed three of our five marks. Its reaction enthalpies are off by 7 kJ/mol on average (8%) in 27 cases with no transition metal, which passed, and by 20 (24%) in 14 with one, which missed. Its 16 rates of abstraction are off threefold on average, which passed. Its 12 other rates are off twentyfold, and their changes between like cases by 106%, which missed. The worst are its only two of transition metals: Ti(NMe2)4 with NH3 is ten million times too slow, for no known reason, and Fe(CO)4 with H2, which changes spin, 20,000 times too fast. Its 20 activation energies are off by 7 kJ/mol (42%), which missed. In that order CCSD(T), which lacks that Ti case, is off by 6%, 16%, elevenfold, eightfold and 21%. Four more cases have no calculated rate. Nearly all the rates are of silanes and germanes, and none is of Mo, W, Ru, Rh or Ir, nor of an exchange between centres, a silylation, an addition to an oxo or a transfer of O.", "In 47 random cases with a rate, most of them small, a separate search from other random starts gave one over ten times higher in 1 (2%), by 300,000 times, and over ten times lower in 2.", "DFT refines only the potential's lowest saddle for a stage, unless that fails. "], "molecules": {"Ru(CH2CHCH2)2": {"spin": "singlet", "other_spins_over_it_kJ_mol": {"triplet": {"ωB97M-V": 5.4, "PW6B95-D3(BJ)": 14.0, "PBE0-D3(BJ)": 3.5, "r²SCAN-D4": 4.9}}, "charges_e": ["Ru +0.36"], "dipole_D": 0.32, "symmetry_number": 2}, "HI": {"spin": "singlet", "reacting_bonds": ["I–H 1.61 Å, order 0.99"], "charges_e": ["I -0.06"], "dipole_D": 0.51, "symmetry_number": 1}, "RuH(CH2CHCH2)2I": {"spin": "singlet", "reacting_bonds": ["Ru–I 2.63 Å, order 0.90", "Ru–H 1.52 Å, order 0.92"], "charges_e": ["Ru +0.36"], "dipole_D": 5.33, "symmetry_number": 1}}, "the_parted_bond_in_the_product": "I–H 2.93 Å, order 0.04", "reaction_enthalpy_at_298_K_kJ_mol": {"ωB97M-V": -163.4, "PW6B95-D3(BJ)": -164.0, "PBE0-D3(BJ)": -172.2, "r²SCAN-D4": -182.0, "CCSD(T)": -184.8, "range": "21.4 kJ/mol, 12% of their mean size", "signs": "agree"}, "of_which_zero_point_kJ_mol": 19.6, "reaction_entropy_at_298_K_J_mol_K": -149.8, "ωB97M-V_reaction_free_energy_at_1_bar_kJ_mol": {"100 °C": -107.2, "200 °C": -91.7, "300 °C": -76.1, "400 °C": -60.5}, "paths": [{"whole_spin": "singlet", "tries": 88, "path": "The lowest found. A lower one may exist.", "stages": [{"no_barrier": "On the potential the free reactants can fall together into the product with no barrier. ωB97X-D3(BJ) single points at 23 places on that approach, from +9 to -191 kJ/mol over those molecules in their lowest spins, show none over 4 kJ/mol, though one between two of them wouldn't show, and that functional and basis tend to bind more than ωB97M-V does."}], "lowest_complexes_found": [{"what": "the reactants' complex", "enthalpy_over_the_free_reactants_at_298_K_kJ_mol": {"ωB97M-V": -58.9, "PW6B95-D3(BJ)": -59.3, "PBE0-D3(BJ)": -64.7, "r²SCAN-D4": -60.9, "range": "5.8 kJ/mol, 10% of their mean size", "signs": "agree"}, "entropy_at_298_K_J_mol_K": -138.5, "parting": ["I–H 1.62 Å, order 0.93"], "forming": ["Ru–I 2.62 Å, order 0.53", "Ru–H 3.50 Å, order 0.03"], "charge_on_the_first_reactants_atoms_e": -0.16}]}], "rates": {"no_saddle": "The methods enter only by the reaction's free energy, so their agreement says nothing of the rate's error.", "°C": [100, 200, 300, 400], "log10_rate_constant_cm3_per_molecule_and_s": {"hard spheres": [-9.6, -9.5, -9.5, -9.5]}, "ωB97M-V_log10_chance_per_collision": [0.0, 0.0, 0.0, 0.0], "ωB97M-V_limited_at_300_°C_by": "the reactants' meeting, so this is only a ceiling, and the need to line up can make the real rate far lower"}, "doubts": ["A single product has to lose its energy in collisions, so at a reactor's low pressure the rate can be far lower, or the product may fall apart in another way.", "Some of these results are doubtful; see the notes after them."], "notes_on_the_results": {"doubts": ["In ωB97X-D3(BJ) RuH(CH2CHCH2)2I has a singlet form at least 40 kJ/mol lower, in which a new C–H bond has formed, so it may not last."]}, "run_times": ["search over shapes, conformers and spins, with the learned potential OrbMol-v2, 3 runs (2 to 19 atoms): 7 to 122 s each on 4 vCPUs (AMD EPYC, Intel Xeon).", "ωB97X-D3(BJ) relaxations and vibrations, and single points in four functionals, in PySCF, 2 runs (17 to 19 atoms): 1,658 to 2,855 s each on 8 vCPUs (AMD EPYC, Intel Xeon).", "ωB97X-D3(BJ) relaxations and vibrations, and single points in four functionals, in PySCF (2 atoms): 11 s on 4 vCPUs (AMD EPYC).", "search for a reaction's path, with the learned potential OrbMol-v2 (19 atoms): 398 s on 16 vCPUs (AMD EPYC).", "ωB97X-D3(BJ) single points along a path, in PySCF (19 atoms): 703 s on 8 vCPUs (Intel Xeon).", "ωB97X-D3(BJ) relaxation of a complex, its vibrations, and single points in four functionals, in PySCF (19 atoms): 2,093 s on 8 vCPUs (AMD EPYC).", "CCSD(T) in a triple-zeta basis, and MP2 in that and a quadruple-zeta one, in PySCF, 2 runs (17 to 19 atoms): 2,769 to 5,819 s each on 32 vCPUs (AMD EPYC, Intel Xeon).", "CCSD(T) in a triple-zeta basis, and MP2 in that and a quadruple-zeta one, in PySCF (2 atoms): 5 s on 4 vCPUs (AMD EPYC).", "ωB97X-D3(BJ) relaxations and vibrations, and single points in four functionals, in PySCF (19 atoms): 1,192 s on 16 vCPUs (AMD EPYC)."]}